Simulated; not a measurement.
{"formula": "Sr2PbSi3O9", "space_group": "P-1", "property": "orbital make-up of the electronic states", "method": {"name": "r²SCAN, with Löwdin's projections of the states", "program": "our DFT code", "known_error": "In our tests on 61 crystals, our DFT code and VASP agreed within 0.05 eV on a centre and 1 point on a share nine times in ten, but another choice of orbitals often changes a share by 10 to 60% of itself, and typically moves a centre by 0.1 eV, or by 0.3 for an early metal's d and 0.7 for a metal's p."}, "notes": ["Our DFT code projects the states on free atoms' orbitals, made orthogonal by Löwdin's method, and our own script averages over energy, so counts and shares are approximate.", "A shell's centre is the mean energy of the middle 80% of its filled states, over all its element's atoms, and its marks are the means around their 10% and 90% points. Its count includes its share of the bonds, so a formally empty shell has one too.", "What a shell has below the lowest energy that is counted, as in the 2s bands of N, O and F, is left out, so its count can be short.", "Energies are from the valence-band top, and states are counted down to −12 eV, or −17 for Pb 6s. A shell may have gaps between its marks, so its centre is a mean and needn't be a level. Weight in a distant band can pull a mark far out, and the centre too.", "The shares of the highest filled and the lowest empty state are means over any states that are degenerate with them. Those within 0.3 eV can differ, since a flatter band nearby can outweigh that state.", "The rest of the states lies in shells that aren't named, such as most elements' outer s, or in no orbital, as between the atoms. Most metals' empty p shells aren't projected on, so their neighbours' counts and shares take in part of that weight.", "The empty d shell of Sr is projected on for the shares, and not for the counts.", "The d shell of Sr is wide enough to take in part of the neighbours' states, so its weight in the filled states can be too high.", "These states are calculated without spin–orbit coupling, which would split Pb 6p.", "The remaining notes are on the crystal's structure and ground state.", "The gap in r²SCAN is typically 20 to 30% too narrow, by our tests.", "With spin–orbit coupling a gap in r²SCAN is usually too narrow, so it needn't be nearer the real one than the gap without."], "structure": {"cell": {"a": 6.966, "b": 7.024, "c": 9.798, "alpha": 86.15, "beta": 69.85, "gamma": 75.01}, "sites": [["Sr", "2i", 0.239, 0.0747, 0.1566], ["Sr", "2i", 0.2457, 0.7612, 0.497], ["Pb", "2i", 0.4105, 0.5974, 0.8359], ["Si", "2i", 0.1147, 0.616, 0.2143], ["Si", "2i", 0.2348, 0.0493, 0.7871], ["Si", "2i", 0.2519, 0.2659, 0.5164], ["O", "2i", 0.0359, 0.2383, 0.8705], ["O", "2i", 0.0554, 0.4345, 0.63], ["O", "2i", 0.1443, 0.8767, 0.7515], ["O", "2i", 0.164, 0.1319, 0.4389], ["O", "2i", 0.2609, 0.4175, 0.123], ["O", "2i", 0.2685, 0.7334, 0.2421], ["O", "2i", 0.367, 0.1381, 0.6313], ["O", "2i", 0.3788, 0.9624, 0.8859], ["O", "2i", 0.4197, 0.3812, 0.4144]], "relaxed_in": "r²SCAN", "starting_structure": "a guess, made by putting other elements into another crystal's structure, and relaxing or resizing it with learned potentials"}, "values": {"filled_shells": {"Pb 6s": {"electrons_per_atom": 1.8, "centre_eV": -4.81, "lower_mark_eV": -7.0, "upper_mark_eV": -0.1}, "Pb 6p": {"electrons_per_atom": 0.9, "centre_eV": -2.33, "lower_mark_eV": -4.0, "upper_mark_eV": -0.5}, "Si 3p": {"electrons_per_atom": 0.9, "centre_eV": -4.04, "lower_mark_eV": -6.5, "upper_mark_eV": -1.7}, "O 2p": {"electrons_per_atom": 5.2, "centre_eV": -2.19, "lower_mark_eV": -5.4, "upper_mark_eV": -0.4}}, "shares_within_0.3_eV_of_the_valence_band_top_percent": {"O 2p": 82, "Pb 6s": 11, "Pb 6p": 2, "Sr 4d": 1, "Si 3p": 1, "the rest": 3}, "shares_within_0.3_eV_of_the_conduction_band_bottom_percent": {"Pb 6p": 64, "O 2p": 10, "Sr 4d": 6, "Si 3p": 4, "Pb 6s": 1, "the rest": 15}, "shares_of_the_highest_filled_state_percent": {"O 2p": 77, "Pb 6s": 16, "Pb 6p": 3, "Si 3p": 1, "the rest": 3}, "shares_of_the_lowest_empty_state_percent": {"Pb 6p": 60, "O 2p": 8, "Sr 4d": 7, "Si 3p": 5, "Pb 6s": 1, "the rest": 19}}, "ground_state": {"method": "r²SCAN", "program": "our DFT code", "energy_above_hull_meV_per_atom": 5, "magnetic_order": "none"}, "run_times": {"this_property": ["Our DFT code, r²SCAN single point with density of states, 2 runs (30 atoms, 48 k-points, 432-point k-mesh for the density of states): 1.7 to 1.8 min each on 16 vCPUs (Intel Xeon).", "Of these, the runs added for the analysis of the shells (methods run: r²SCAN) used 29 vCPU-minutes.", "Of these, the runs added for the analysis of the band edges (methods run: r²SCAN) used 28 vCPU-minutes.", "A calculation may also rest on runs that weren't added for it."]}}